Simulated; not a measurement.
{"property": "segregation of a dopant, solute or vacancy to a planar fault", "host": "InAs", "host_structure": "zinc-blende", "fault": "coherent twin boundary on (1 1 1)", "guest": "Y on a site of In, neutral", "series": ["Guests on sites of In at the coherent twin boundary on (1 1 1) in zinc-blende InAs"], "definition": "A segregation energy is that of the cell with the guest at a site, less that with it at the reference, 8.4 Å from the fault's middle. A negative one means that the fault binds the guest. The twin is a rotated one, which keeps the crystal's polarity. The record is for this charge alone, which needn't be the stable one.", "method": "r²SCAN, with plane waves and PAW, in a fixed periodic cell of 240 sites, in which the faults lie 18 Å apart and the guest 15.0 Å from its images. The learned potential PET-MAD, which knows no charge, relaxed 20 starts, with the guest or its neighbours pushed off each site. r²SCAN relaxed every atom, from each ideal site, shaken and without symmetry. The plane waves faded out smoothly about a cutoff of 390 eV, with Gaussian smearing of 0.01 eV, and energies are taken to zero width. The k-mesh was 2×2×1, shifted off Γ. The DFT code's search for lower electronic states ran on each final structure, and included magnetic ones. HSE06 and PBEsol repeated the main sites as single points on r²SCAN's structures, at 300 and 300 eV. The structures were scaled by 0.996 for PBEsol, which brings the pure host to that functional's own volume. There is no spin–orbit coupling, and no vibration or temperature. Neighbours are listed out to 3.23 Å, or to 1.22 times the nearest one's distance if that is more.", "known_errors": "No segregation energy has been checked against a measurement. Wider or longer cells moved ten guests' energies by 0.003 eV (3%) on average, and at most by 0.019. A search with about three times the starts, and harder shakes, changed one of 32 cases drawn at random by over 0.01 eV: an interstitial H, by 0.08. None of those guests had a lone pair.", "segregation_energy_on_the_site_nearest_the_fault's_middle_eV": {"r2SCAN": -0.057, "HSE06": -0.052, "PBEsol": -0.065}, "agreement": "The methods agree on the sign. They span 0.013, or 22% of their mean size.", "sites": [{"height_ang": -1.33, "segregation_energy_eV": {"r2SCAN": -0.057, "HSE06": -0.052, "PBEsol": -0.065}, "r2SCAN": {"without_the_guest": {"stacking": "hexagonal", "neighbours_ang": "3 As at 2.647, 1 As at 2.654", "bader_charge_e": 0.85}, "neighbours_ang": "1 As at 2.759, 3 As at 2.764", "move_off_the_site_ang": 0.02, "bader_charge_e": 1.82, "gap_on_a_mesh_that_misses_the_band_edges_eV": 1.22}}, {"height_ang": 2.21, "segregation_energy_eV": {"r2SCAN": -0.056, "HSE06": -0.052, "PBEsol": -0.056}, "r2SCAN": {"without_the_guest": {"stacking": "cubic", "neighbours_ang": "4 As at 2.645", "bader_charge_e": 0.85}, "neighbours_ang": "3 As at 2.763, 1 As at 2.778", "move_off_the_site_ang": 0.07, "bader_charge_e": 1.83, "gap_on_a_mesh_that_misses_the_band_edges_eV": 1.22}}, {"height_ang": -4.86, "segregation_energy_eV": {"r2SCAN": -0.007}, "r2SCAN": {"without_the_guest": {"stacking": "cubic", "neighbours_ang": "4 As at 2.645", "bader_charge_e": 0.85}, "neighbours_ang": "4 As at 2.762", "move_off_the_site_ang": 0.01, "bader_charge_e": 1.82, "gap_on_a_mesh_that_misses_the_band_edges_eV": 1.22}}, {"height_ang": 5.73, "segregation_energy_eV": {"r2SCAN": 0.0}, "r2SCAN": {"without_the_guest": {"stacking": "cubic", "neighbours_ang": "4 As at 2.645", "bader_charge_e": 0.84}, "neighbours_ang": "4 As at 2.763", "move_off_the_site_ang": 0.0, "bader_charge_e": 1.82, "gap_on_a_mesh_that_misses_the_band_edges_eV": 1.22}}, {"height_ang": -8.38, "role": "the reference", "stands_at_eV": 0.0, "r2SCAN": {"without_the_guest": {"stacking": "cubic", "neighbours_ang": "4 As at 2.645", "bader_charge_e": 0.84}, "neighbours_ang": "4 As at 2.762", "move_off_the_site_ang": 0.0, "bader_charge_e": 1.82, "gap_on_a_mesh_that_misses_the_band_edges_eV": 1.22}}], "change_in_the_fault's_energy_for_each_percent_of_those_sites_mJ_per_m2": {"about": "It's an estimate for dilute guests spread at random, with no segregation. One part sums the energies on the 3 atomic planes of In nearest the fault, and is uncertain by about 0.1, from the reference alone. The other is from the clean fault's energies in the DFT code under biaxial strains of ±2%, as each per cent changes the lattice by +0.065%, taken as alike along all axes.", "r2SCAN": -1.1, "its_parts": {"from_the_sites": -1.2, "from_the_lattice": 0.1}}, "relaxation_volume_at_the_reference_from_the_cell's_pressure_r2SCAN_ang3": 11.2, "clean_fault_r2SCAN": {"energy_mJ_per_m2": 13.7, "expansion_along_the_normal_ang": 0.008, "volume_for_each_site_ang3": 28.51}, "perfect_crystal_r2SCAN": {"space_group": "F-43m (216)", "unstrained_cell_to_which_the_indices_refer": {"a_ang": 6.109, "b_ang": 6.109, "c_ang": 6.109, "alpha": 90.0, "beta": 90.0, "gamma": 90.0}, "bulk_modulus_at_fixed_shape_and_sites_GPa": 57, "unstrained_gap_eV": 0.09}, "structures_r2SCAN": {"about": "The atoms are those nearest the guest, in Å from it, with z along the fault's normal.", "cell_ang": [[12.959, -7.482, 0.0], [0.0, 14.964, 0.0], [0.0, 0.0, 35.287]], "at_a_height_of_-1.33_ang": ["Y 0.000 0.000 0.000", "As -0.001 -0.001 2.759", "As 2.249 1.298 -0.945", "As 0.000 -2.597 -0.945", "As -2.250 1.298 -0.945", "In 2.174 1.255 3.562", "In 2.193 3.766 -0.025", "In 4.358 0.015 -0.025", "In -2.165 -3.782 -0.025", "In -4.358 0.015 -0.025", "In -2.193 3.766 -0.025", "In 2.165 -3.783 -0.025", "In -2.176 1.255 3.562", "In -0.001 -2.513 3.562", "In 2.190 1.264 -3.579", "In 0.000 -2.529 -3.579", "In -2.190 1.264 -3.579"], "at_the_reference": ["Y 0.000 0.000 0.000", "As 2.253 1.300 -0.929", "As 0.001 -2.601 -0.929", "As -2.253 1.301 -0.929", "As 0.001 0.000 2.764", "In 2.189 3.767 -0.011", "In -2.168 -3.779 -0.011", "In -4.357 0.011 -0.011", "In -2.188 3.768 -0.011", "In 4.358 0.011 -0.011", "In 2.169 -3.780 -0.011", "In -2.172 -1.254 3.567", "In 0.001 2.509 3.567", "In 2.174 -1.255 3.567", "In -2.189 1.264 -3.564", "In 2.190 1.264 -3.563", "In 0.001 -2.529 -3.563"]}, "run_times": ["r²SCAN relaxation of the perfect crystal, in the DFT code (2 atoms): 10 s on 8 vCPUs (AMD EPYC).", "r²SCAN relaxation of a fault, with single points of it and of the perfect crystal, in the DFT code (20 atoms): 141 s on 16 vCPUs (AMD EPYC).", "a search of a guest's sites and forms on the learned potential PET-MAD (240 atoms): 84 s on 16 vCPUs (AMD EPYC).", "r²SCAN runs of the wide cell without a guest, in the DFT code, 2 runs (240 atoms): 128 to 528 s each on 16 vCPUs (AMD EPYC, AMD EPYC 9755).", "r²SCAN relaxation and single point of a guest at one site, in the DFT code, 5 runs (240 atoms): 1,217 to 3,474 s each on 16 vCPUs (AMD EPYC, AMD EPYC 9755).", "HSE06 single points on r²SCAN's structures, in the DFT code (240 atoms): 142 s on one H100.", "PBEsol search for the perfect crystal's volume, in the DFT code (2 atoms): 4 s on 8 vCPUs (AMD EPYC).", "PBEsol single points on r²SCAN's structures, in the DFT code, 3 runs (240 atoms): 17 to 18 s each on one H100."]}